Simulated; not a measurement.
{"formula": "Zr6SiAs2", "space_group": "P-62m", "property": "plasma frequency and Fermi velocity", "method": {"name": "r²SCAN", "program": "The DFT code and BoltzTraP2 26.3.1", "known_error": "In our tests on 28 metals, its plasma frequencies missed the measured ones by 13% in the median and were mostly too high, most of all in the magnets Fe and FeSn, at 1.7 and 2.6 times the measured."}, "notes": ["BoltzTraP2 interpolated the bands from 108 irreducible k-points. The sums over the Fermi surface are at 300 K, without spin–orbit coupling. The plasma frequency is Drude's, unscreened. All electrons are taken to have one mean free path λ, which isn't calculated. Correlations that make electrons heavier are left out."], "structure": {"cell": {"a": 7.3, "c": 3.871}, "sites": [["Zr", "3f", 0.406, 0, 0], ["Zr", "3g", 0.7494, 0, 0.5], ["Si", "1a", 0, 0, 0], ["As", "2d", "1/3", "2/3", 0.5]], "relaxed_in": "r²SCAN", "starting_structure": "a guess, made by putting other elements into another crystal's structure, and relaxing or resizing it with learned potentials"}, "values": {"plasma_frequency_eV": 1.92, "rms_fermi_velocity_1e5_m_per_s": 3.21, "resistivity_times_mean_free_path_1e-16_ohm_m2": 45.9, "lowest_plasma_frequency_eV": 1.91, "highest_plasma_frequency_eV": 1.95, "resistivity_times_mean_free_path_along_best_axis_1e-16_ohm_m2": 45.4, "resistivity_times_mean_free_path_along_worst_axis_1e-16_ohm_m2": 46.9}, "ground_state": {"method": "r²SCAN", "program": "dft", "energy_above_hull_meV_per_atom": 0, "magnetic_order": "none"}, "notes_on_the_results": {"notes": ["The plasma frequency is 1.91 eV in the ab plane and 1.95 along c, with a root mean square of 1.92. On their own k-mesh, these sums have 0.27 states per eV and atom at the Fermi level.", "The resistivity times λ is 45.4 × 10⁻¹⁶ Ω m² in the ab plane and 46.9 along c, with a harmonic mean of 45.9."]}, "run_times": {"this_property": ["r²SCAN single point with band energies, 2 runs (9 atoms, 360 k-points): 22 s (bands at 56 k-points) and 28 s (bands at 108 k-points) on 4 vCPUs (AMD EPYC).", "r²SCAN single point with band energies (9 atoms, 360 k-points, bands at 320 k-points): 15 s on 16 vCPUs (AMD EPYC).", "BoltzTraP2, band interpolation and Boltzmann transport, 2 runs (9 atoms, 5 bands): 3 s (56 irreducible k-points) and 3 s (108 irreducible k-points) on 4 vCPUs (AMD EPYC).", "Together these used 7.7 vCPU-minutes."]}}